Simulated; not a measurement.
{"formula": "Y2Ti4O11", "space_group": "C2/c", "property": "Bader charges", "method": {"name": "r²SCAN, with Bader's analysis of the density", "program": "our DFT code", "known_error": "In our tests on over 100 crystals, our DFT code's and VASP's mean charges of an element differed by 0.01 e in the median, and by about 0.3 e at most, in perchlorates, where our DFT code's match a calculation with all the electrons."}, "notes": ["Sites are numbered by element in the order of the structure's list, and are given only where an element's atoms differ by 0.05 e or more.", "A Bader charge is not an oxidation state: in a salt it's usually smaller, and in an alloy it also counts how the atoms share the space.", "Our own script averages the atoms' charges, and gives any maximum of the density on a bond between two like atoms of a non-metal or metalloid to those atoms.", "The remaining notes are on the crystal's structure and ground state.", "In a wide-gap oxide of Ti, V, Nb, Ta, Mo or W, the gap in r²SCAN is typically 0 to 15% below the measured edge of absorption, by our tests."], "structure": {"cell": {"a": 13.288, "b": 5.041, "c": 12.508, "beta": 109}, "sites": [["Y", "8f", 0.197, 0.0093, 0.095], ["Ti", "8f", 0.0308, 0.4486, 0.9027], ["Ti", "8f", 0.1134, 0.0583, 0.3104], ["O", "4e", 0, 0.3473, 0.25], ["O", "8f", 0.0467, 0.1384, 0.6664], ["O", "8f", 0.0698, 0.3452, 0.0568], ["O", "8f", 0.1398, 0.2682, 0.4442], ["O", "8f", 0.1621, 0.2381, 0.9018], ["O", "8f", 0.2223, 0.1817, 0.2762]], "relaxed_in": "r²SCAN", "starting_structure": "a guess, made by putting other elements into another crystal's structure, and relaxing or resizing it with learned potentials"}, "values": {"mean_charges_e": {"Y": 2.31, "Ti": 2.31, "O": -1.26}, "charges_of_unlike_sites_e": {"Ti1": 2.34, "Ti2": 2.27, "O1": -1.31, "O2": -1.29, "O3": -1.2, "O4": -1.29, "O5": -1.29, "O6": -1.19}, "mean_basin_volumes_Å3": {"Y": 12.4, "Ti": 7.0, "O": 13.2}}, "ground_state": {"method": "r²SCAN", "program": "our DFT code", "energy_above_hull_meV_per_atom": 3, "magnetic_order": "none"}, "run_times": {"this_property": ["Our DFT code, r²SCAN single point with Bader charges (34 atoms, 120 k-points): 18 s on 16 vCPUs (AMD EPYC)."]}}